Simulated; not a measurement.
{"formula": "YPtGa2Al4", "space_group": "P4/mmm", "property": "plasma frequency and Fermi velocity", "method": {"name": "r²SCAN", "program": "The DFT code and BoltzTraP2 26.3.1", "known_error": "In our tests on 28 metals, its plasma frequencies missed the measured ones by 13% in the median and were mostly too high, most of all in the magnets Fe and FeSn, at 1.7 and 2.6 times the measured."}, "notes": ["BoltzTraP2 interpolated the bands from 354 irreducible k-points. The sums over the Fermi surface are at 300 K, without spin–orbit coupling. The plasma frequency is Drude's, unscreened. All electrons are taken to have one mean free path λ, which isn't calculated. Correlations that make electrons heavier are left out."], "structure": {"cell": {"a": 4.172, "c": 8.35}, "sites": [["Y", "1a", 0, 0, 0], ["Pt", "1b", 0, 0, 0.5], ["Ga", "2h", 0.5, 0.5, 0.1436], ["Al", "4i", 0, 0.5, 0.329]], "relaxed_in": "r²SCAN", "starting_structure": "a guess, made by putting other elements into another crystal's structure, and relaxing or resizing it with learned potentials"}, "values": {"plasma_frequency_eV": 4.41, "rms_fermi_velocity_1e5_m_per_s": 8.58, "resistivity_times_mean_free_path_1e-16_ohm_m2": 23.0, "lowest_plasma_frequency_eV": 4.2, "highest_plasma_frequency_eV": 4.52, "resistivity_times_mean_free_path_along_best_axis_1e-16_ohm_m2": 22.9, "resistivity_times_mean_free_path_along_worst_axis_1e-16_ohm_m2": 23.3}, "ground_state": {"method": "r²SCAN", "program": "dft", "energy_above_hull_meV_per_atom": 0, "magnetic_order": "none"}, "notes_on_the_results": {"notes": ["The plasma frequency is 4.52 eV in the ab plane and 4.20 along c, with a root mean square of 4.41. On their own k-mesh, these sums have 0.18 states per eV and atom at the Fermi level.", "The resistivity times λ is 22.9 × 10⁻¹⁶ Ω m² in the ab plane and 23.3 along c, with a harmonic mean of 23.0."]}, "run_times": {"this_property": ["r²SCAN single point with band energies, 2 runs (8 atoms, 294 k-points): 14 s (bands at 60 k-points) and 21 s (bands at 147 k-points) on 4 vCPUs (AMD EPYC).", "r²SCAN single point with band energies, 3 runs (8 atoms, 294 k-points): from 9 s to 12 s (both of those: bands at 320 k-points) on 16 vCPUs (AMD EPYC), summing to 33 s.", "BoltzTraP2, band interpolation and Boltzmann transport, 3 runs (8 atoms, 4 bands): from 9 s (60 irreducible k-points) to 11 s (147 irreducible k-points) on 4 vCPUs (Intel Xeon), summing to 29 s.", "Together these used 13 vCPU-minutes."]}}